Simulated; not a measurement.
{"formula": "Y6CoTe5", "space_group": "C2/m", "property": "a calculation that gave no result", "of": {"calculation": "a calculation of field gradients", "settings": {"element": "Co", "spin_orbit": false}}, "method": {"name": "a calculation of field gradients, for the crystal as relaxed in r²SCAN+rVV10", "program": "dft"}, "notes": ["The remaining notes are on the crystal's structure and ground state.", "r²SCAN+rVV10 can give a metal moments that are too large, or that the real one lacks, and can choose the wrong order."], "structure": {"cell": {"a": 7.528, "b": 13.003, "c": 7.464, "beta": 109.84}, "sites": [["Y", "4i", 0.213, 0, 0.7702], ["Y", "8j", 0.2129, 0.1438, 0.2158], ["Co", "2a", 0, 0, 0], ["Te", "2d", 0, 0.5, 0.5], ["Te", "4g", 0, 0.3359, 0], ["Te", "4h", 0, 0.1807, 0.5]], "relaxed_in": "r²SCAN+rVV10", "starting_structure": "a guess, made by putting other elements into another crystal's structure, and relaxing or resizing it with learned potentials"}, "ground_state": {"method": "r²SCAN+rVV10", "program": "dft", "energy_above_hull_meV_per_atom": 0, "magnetic_order": "antiferromagnetic"}, "notes_on_the_results": {"notes": ["The electrons settled in another state when they were calculated again."]}, "run_times": {"this_calculation": ["r²SCAN+rVV10 single point with electric field gradients (24 atoms, 300 k-points, spin-polarised): 15 min on 16 vCPUs (AMD EPYC).", "r²SCAN+rVV10 single point with electric field gradients (24 atoms, 300 k-points, spin-polarised): 8.7 min on 32 vCPUs (Intel Xeon).", "Together these used 8.7 vCPU-hours."]}}